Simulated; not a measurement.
{"formula": "Sr5Ru2N7", "space_group": "P-1", "property": "Bader charges", "method": {"name": "r²SCAN, with Bader's analysis of the density", "program": "our DFT code", "known_error": "In our tests on over 100 crystals, our DFT code's and VASP's mean charges of an element differed by 0.01 e in the median, and by about 0.3 e at most, in perchlorates, where our DFT code's match a calculation with all the electrons."}, "notes": ["Sites are numbered by element in the order of the structure's list, and are given only where an element's atoms differ by 0.05 e or more.", "A Bader charge is not an oxidation state: in a salt it's usually smaller, and in an alloy it also counts how the atoms share the space.", "Our own script averages the atoms' charges, and gives any maximum of the density on a bond between two like atoms of a non-metal or metalloid to those atoms.", "The remaining notes are on the crystal's structure and ground state.", "r²SCAN can choose the wrong magnetic order, or give one to a crystal that really has none."], "caution": "The crystal's structure or ground state is in some doubt; see the notes after the results.", "structure": {"cell": {"a": 6.425, "b": 9.229, "c": 9.117, "alpha": 114.58, "beta": 98.93, "gamma": 90.34}, "sites": [["Sr", "2i", 0.1004, 0.2094, 0.0905], ["Sr", "2i", 0.202, 0.4144, 0.8509], ["Sr", "2i", 0.2293, 0.0044, 0.4204], ["Sr", "2i", 0.3595, 0.5901, 0.3339], ["Sr", "2i", 0.3893, 0.8501, 0.7667], ["Ru", "2i", 0.0834, 0.3446, 0.4747], ["Ru", "2i", 0.3838, 0.778, 0.0855], ["N", "2i", 0.0468, 0.5474, 0.6546], ["N", "2i", 0.084, 0.8141, 0.5244], ["N", "2i", 0.1442, 0.6725, 0.0994], ["N", "2i", 0.2673, 0.9481, 0.0485], ["N", "2i", 0.3407, 0.2898, 0.4137], ["N", "2i", 0.4471, 0.1514, 0.7121], ["N", "2i", 0.4712, 0.3486, 0.0774]], "relaxed_in": "r²SCAN", "starting_structure": "a guess, made by putting other elements into another crystal's structure, and relaxing or resizing it with learned potentials"}, "values": {"mean_charges_e": {"Sr": 1.49, "Ru": 1.27, "N": -1.42}, "charges_of_unlike_sites_e": {"Ru1": 1.16, "Ru2": 1.38, "N1": -1.25, "N2": -1.45, "N3": -1.45, "N4": -1.48, "N5": -1.45, "N6": -1.42, "N7": -1.45}, "mean_basin_volumes_Å3": {"Sr": 18.1, "Ru": 13.9, "N": 17.7}}, "ground_state": {"method": "r²SCAN", "program": "our DFT code", "energy_above_hull_meV_per_atom": 0, "magnetic_order": "antiferromagnetic"}, "notes_on_the_results": {"notes": ["The remaining notes are on the crystal's structure and ground state.", "Without a U, the gap in r²SCAN of a compound with moments on an open d shell can be several times too narrow.", "The ground state leaves out spin–orbit coupling, which is strong on Ru, and can change or remove the moments, and with them the order and any gap."]}, "run_times": {"this_property": ["Our DFT code, r²SCAN single point with Bader charges (56 atoms, 40 k-points, spin-polarised): 4.2 min on 16 vCPUs (AMD EPYC)."]}}